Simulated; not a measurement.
{"formula": "Hf8Pd3In", "space_group": "P4/mmm", "property": "orbital make-up of the electronic states", "method": {"name": "r²SCAN, with Löwdin's projections of the states", "program": "our DFT code", "known_error": "In our tests on 61 crystals, our DFT code and VASP agreed within 0.05 eV on a centre and 1 point on a share nine times in ten, but another choice of orbitals often changes a share by 10 to 60% of itself, and typically moves a centre by 0.1 eV, or by 0.3 for an early metal's d and 0.7 for a metal's p."}, "notes": ["Our DFT code projects the states on free atoms' orbitals, made orthogonal by Löwdin's method, and our own script averages over energy, so counts and shares are approximate.", "A shell's centre is the mean energy of the middle 80% of its filled states, over all its element's atoms, and its marks are the means around their 10% and 90% points. Its count includes its share of the bonds, so a formally empty shell has one too.", "Energies are from the Fermi level, and states are counted down to −12 eV, or −17 for Hf 5d, In 5s and In 5p. A shell may have gaps between its marks, so its centre is a mean and needn't be a level. Weight in a distant band can pull a mark far out, and the centre too.", "Densities of states are of both spins, and are converged to about 5%, except beside narrow peaks and in dips. Those at the Fermi level are averaged over about 0.1 eV, so beside a steep edge they take in its tail.", "The rest of the states lies in shells that aren't named, such as most elements' outer s, or in no orbital, as between the atoms. Most metals' empty p shells aren't projected on, so their neighbours' counts and shares take in part of that weight.", "These states are calculated without spin–orbit coupling, which would split Hf 5d and In 5p."], "values": {"filled_shells": {"Hf 5d": {"electrons_per_atom": 3.0, "centre_eV": -1.9, "lower_mark_eV": -4.5, "upper_mark_eV": -0.4}, "Pd 4d": {"electrons_per_atom": 9.2, "centre_eV": -3.93, "lower_mark_eV": -4.9, "upper_mark_eV": -2.3}, "In 5s": {"electrons_per_atom": 1.1, "centre_eV": -6.39, "lower_mark_eV": -8.8, "upper_mark_eV": -3.0}, "In 5p": {"electrons_per_atom": 2.4, "centre_eV": -3.1, "lower_mark_eV": -6.8, "upper_mark_eV": -0.7}}, "states_at_the_fermi_level_per_eV_per_atom": 0.66, "mean_states_per_eV_per_atom_in_ranges_from_the_fermi_level": {"−1.5 to 0 eV": 0.88, "−0.3 to 0 eV": 0.63, "0 to 0.3 eV": 0.67, "0 to 1.5 eV": 0.81}, "shares_at_the_fermi_level_percent": {"Hf 5d": 67, "Pd 4d": 9, "In 5p": 5, "the rest": 18}, "states_at_the_fermi_level_per_eV_per_atom_of_its_element": {"Hf 5d": 0.67, "Pd 4d": 0.23, "In 5s": 0.025, "In 5p": 0.42}}, "structure": {"cell": {"a": 3.266, "c": 22.487}, "sites": [["Hf", "2g", 0, 0, 0.165], ["Hf", "2g", 0, 0, 0.3181], ["Hf", "2h", 0.5, 0.5, 0.0763], ["Hf", "2h", 0.5, 0.5, 0.4079], ["Pd", "1a", 0, 0, 0], ["Pd", "2h", 0.5, 0.5, 0.2425], ["In", "1b", 0, 0, 0.5]], "relaxed_in": "r²SCAN", "starting_structure": "a guess, made by putting other elements into another crystal's structure, and relaxing or resizing it with learned potentials"}, "ground_state": {"method": "r²SCAN", "program": "our DFT code", "energy_above_hull_meV_per_atom": 0, "magnetic_order": "none"}, "notes_on_the_results": {"notes": ["Within 1.5 eV of the Fermi level the density of states, per eV and atom and averaged over about 0.1 eV, is highest (1.51) at −0.95 eV. It stays above half of that from −1.73 to −0.68 eV, which reaches beyond those 1.5 eV. Within 1.5 eV of the Fermi level it is lowest (0.38) at +0.55 eV."]}, "run_times": {"this_property": ["Our DFT code, r²SCAN single point with density of states (12 atoms, 363 k-points, 1,200-point k-mesh for the density of states): 47 s on 16 vCPUs (AMD EPYC)."]}}